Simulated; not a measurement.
{"series": "Wet etching by HF with HCl, with 3 further water molecules: Si(OH)₃ bound to SiH₃ through a bridge", "what_changes": "the bridge", "about": "These values are gathered from the members' own records, and the series may have further members that aren't given here. A pair of members is compared in the methods that have both. The methods disagree on it if two put it in opposite orders, each by more than any stated margin, and it's otherwise too close to tell if one is within that margin. Signs are counted likewise. A percentage is null where the mean size is within the margin. Agreement between methods doesn't show that they're right.", "quantities": [{"quantity": "the free-energy barrier at 25 °C, in kJ/mol, as the largest rise from the separate reactants, their complex or an intermediate", "methods_and_checks": ["Each cluster is a free molecule, whose name gives the bond that breaks after a dash, or as atoms 1 and 2 of its SMILES, and one step's rate isn't a film's etch rate. The functionals' values are def2-TZVPD single points by PySCF 2.15.1, in SMD water unless another continuum is named, on B3LYP-D4's structures, which a learned potential proposed, and with B3LYP-D4's vibrations. Any CCSD(T) is Psi4 1.11's DLPNO, with MP2's correction to the basis limit and ωB97M-V's solvation. The separate reactants are the cluster alone, and the etchant with its waters, each at 1 mol/L but for water, which is pure. Every method's barrier is along the path whose top is the lowest found by ωB97M-V, though it may start from a minimum beside that path, and every method's highest free energy is on that same path, which needn't be the lowest by the other methods. These calculations missed their check against measurements. ωB97M-V's barriers are 13 kJ/mol (17%) off on average for molecules in water, and order 49 of 53 clearly different pairs rightly, but its differences are about as far off as the measured ones are large. Against films' etch rates it's 27 kJ/mol (30%) off for Si, Ge and their compounds, and 44 (54%) too low for metals' oxides. It orders only 24 of 35 clear pairs of films rightly, and wrongly makes nitride faster than silica in dilute HF, and Ge slower than Si in H₂O₂.", "The etchant's parts start together, and the cost of bringing them together from a dilute bath is left out."], "members": [{"member": "Si(OH)₃–OSiH₃", "note": "Associative. Its zero leaves out the coming together of Cl⁻, H₃O⁺ and HF from a dilute bath, whose free energy is +45 kJ/mol by ωB97M-V at 1 mol/L, from three waters round each.", "ωB97M-V": 57.0, "PBE0-D3(BJ)": 60.2, "r²SCAN-D4": 54.0, "LC-ωPBE-D3(BJ)": 61.8, "CCSD(T)": 61.8, "ωB97M-V in C-PCM": 63.8}, {"member": "Si(OH)₃–NHSiH₃", "note": "Associative. Its zero leaves out the coming together of Cl⁻, H₃O⁺ and HF from a dilute bath, whose free energy is +45 kJ/mol by ωB97M-V at 1 mol/L, from three waters round each.", "ωB97M-V": 21.1, "PBE0-D3(BJ)": 27.1, "r²SCAN-D4": 21.7, "LC-ωPBE-D3(BJ)": 26.5, "ωB97M-V in C-PCM": 20.2}, {"member": "Si(OH)₃–N(SiH₃)₂", "note": "Associative. Its zero leaves out the coming together of Cl⁻, H₃O⁺ and HF from a dilute bath, whose free energy is +45 kJ/mol by ωB97M-V at 1 mol/L, from three waters round each.", "ωB97M-V": 50.0, "PBE0-D3(BJ)": 56.9, "r²SCAN-D4": 53.5, "LC-ωPBE-D3(BJ)": 56.1, "ωB97M-V in C-PCM": 46.3}], "agreement": {"margin": 4.0, "all methods": {"on_each_member's_sign": {"agree": 3, "disagree": 0}, "on_each_pair's_order": {"agree": 2, "disagree": 0, "too_close_to_tell": 1}}, "PBE0-D3(BJ) against ωB97M-V": {"on_each_member's_sign": {"agree": 3, "disagree": 0}, "on_each_pair's_order": {"agree": 2, "disagree": 0, "too_close_to_tell": 1}, "mean_difference": 5.37, "mean_absolute_difference_as_percent_of_the_mean_size": 12.6, "mean_absolute_difference_in_changes_between_members_as_percent_of_their_mean_size": 10.3}, "r²SCAN-D4 against ωB97M-V": {"on_each_member's_sign": {"agree": 3, "disagree": 0}, "on_each_pair's_order": {"agree": 2, "disagree": 0, "too_close_to_tell": 1}, "mean_difference": 0.367, "mean_absolute_difference_as_percent_of_the_mean_size": 5.5, "mean_absolute_difference_in_changes_between_members_as_percent_of_their_mean_size": 18.1}, "LC-ωPBE-D3(BJ) against ωB97M-V": {"on_each_member's_sign": {"agree": 3, "disagree": 0}, "on_each_pair's_order": {"agree": 3, "disagree": 0}, "mean_difference": 5.43, "mean_absolute_difference_as_percent_of_the_mean_size": 12.7, "mean_absolute_difference_in_changes_between_members_as_percent_of_their_mean_size": 3.6}, "ωB97M-V in C-PCM against ωB97M-V": {"on_each_member's_sign": {"agree": 3, "disagree": 0}, "on_each_pair's_order": {"agree": 3, "disagree": 0}, "mean_difference": 0.733, "mean_absolute_difference_as_percent_of_the_mean_size": 8.9, "mean_absolute_difference_in_changes_between_members_as_percent_of_their_mean_size": 29.2}}}, {"quantity": "the path's highest free energy above the separate reactants at 25 °C, in kJ/mol", "methods_and_checks": ["Each cluster is a free molecule, whose name gives the bond that breaks after a dash, or as atoms 1 and 2 of its SMILES, and one step's rate isn't a film's etch rate. The functionals' values are def2-TZVPD single points by PySCF 2.15.1, in SMD water unless another continuum is named, on B3LYP-D4's structures, which a learned potential proposed, and with B3LYP-D4's vibrations. Any CCSD(T) is Psi4 1.11's DLPNO, with MP2's correction to the basis limit and ωB97M-V's solvation. The separate reactants are the cluster alone, and the etchant with its waters, each at 1 mol/L but for water, which is pure. Every method's barrier is along the path whose top is the lowest found by ωB97M-V, though it may start from a minimum beside that path, and every method's highest free energy is on that same path, which needn't be the lowest by the other methods. These calculations missed their check against measurements. ωB97M-V's barriers are 13 kJ/mol (17%) off on average for molecules in water, and order 49 of 53 clearly different pairs rightly, but its differences are about as far off as the measured ones are large. Against films' etch rates it's 27 kJ/mol (30%) off for Si, Ge and their compounds, and 44 (54%) too low for metals' oxides. It orders only 24 of 35 clear pairs of films rightly, and wrongly makes nitride faster than silica in dilute HF, and Ge slower than Si in H₂O₂.", "The etchant's parts start together, and the cost of bringing them together from a dilute bath is left out."], "members": [{"member": "Si(OH)₃–OSiH₃", "ωB97M-V": 57.0, "PBE0-D3(BJ)": 60.2, "r²SCAN-D4": 54.0, "LC-ωPBE-D3(BJ)": 61.8, "CCSD(T)": 61.8, "ωB97M-V in C-PCM": 63.8}, {"member": "Si(OH)₃–NHSiH₃", "ωB97M-V": 21.1, "PBE0-D3(BJ)": 26.4, "r²SCAN-D4": 21.7, "LC-ωPBE-D3(BJ)": 26.5, "ωB97M-V in C-PCM": 16.9}, {"member": "Si(OH)₃–N(SiH₃)₂", "ωB97M-V": 50.0, "PBE0-D3(BJ)": 56.9, "r²SCAN-D4": 53.5, "LC-ωPBE-D3(BJ)": 56.1, "ωB97M-V in C-PCM": 46.3}], "agreement": {"margin": 4.0, "all methods": {"on_each_member's_sign": {"agree": 3, "disagree": 0}, "on_each_pair's_order": {"agree": 2, "disagree": 0, "too_close_to_tell": 1}}, "PBE0-D3(BJ) against ωB97M-V": {"on_each_member's_sign": {"agree": 3, "disagree": 0}, "on_each_pair's_order": {"agree": 2, "disagree": 0, "too_close_to_tell": 1}, "mean_difference": 5.13, "mean_absolute_difference_as_percent_of_the_mean_size": 12.0, "mean_absolute_difference_in_changes_between_members_as_percent_of_their_mean_size": 10.3}, "r²SCAN-D4 against ωB97M-V": {"on_each_member's_sign": {"agree": 3, "disagree": 0}, "on_each_pair's_order": {"agree": 2, "disagree": 0, "too_close_to_tell": 1}, "mean_difference": 0.367, "mean_absolute_difference_as_percent_of_the_mean_size": 5.5, "mean_absolute_difference_in_changes_between_members_as_percent_of_their_mean_size": 18.1}, "LC-ωPBE-D3(BJ) against ωB97M-V": {"on_each_member's_sign": {"agree": 3, "disagree": 0}, "on_each_pair's_order": {"agree": 3, "disagree": 0}, "mean_difference": 5.43, "mean_absolute_difference_as_percent_of_the_mean_size": 12.7, "mean_absolute_difference_in_changes_between_members_as_percent_of_their_mean_size": 3.6}, "ωB97M-V in C-PCM against ωB97M-V": {"on_each_member's_sign": {"agree": 3, "disagree": 0}, "on_each_pair's_order": {"agree": 3, "disagree": 0}, "mean_difference": -0.367, "mean_absolute_difference_as_percent_of_the_mean_size": 11.5, "mean_absolute_difference_in_changes_between_members_as_percent_of_their_mean_size": 30.6}}}]}